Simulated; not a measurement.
{"material": "P3₁21 B₂O₃(01-11) on P6₃/mmc BaAgP(10-10)", "family": "junctions of semiconductors and insulators", "design": {"substrate": "BaAgP", "film": "B2O3", "fit": 1}, "method": "One abrupt interface between two stoichiometric slabs in vacuum, at 0 K, with the film strained to the substrate. Indices are on the axes of each space group's standard setting. Each crystal was relaxed beforehand in r²SCAN+rVV10 in VASP. The learned potential PET-MAD ranked its faces and endings, and with D3 chose the arrangement, and but for magnetic metals and some other magnets set the film's thinning and inner displacements and each slab's far face, which DFT holds as they are. r²SCAN+rVV10 in our DFT code (PAW, 480 eV, dipole correction) relaxed up to 6 Å on each side of the interface, and the same atoms of each slab alone, for up to three pairs of endings. The values are those of the pair with the highest work of separation less the cost of its two cuts, which is the potential's less what the bare slabs gain in DFT. Band edges are those of the unstrained bulk crystals in HSE06, plus any spin–orbit shift from r²SCAN in VASP, lined up by the atoms' potentials in each slab's middle, and followed to the interface along any field there.", "check_against_measurements": {"summary": "The valence offsets were compared with published measurements on 103 pairs, whatever face was measured, and the conduction offsets on 40, many of them derived from measured gaps. They were 0.91 and 0.93 eV off (root mean square). Half of the valence offsets were within 0.38 eV, but 19 missed by over 1 eV, and the worst by 3.9 eV. Sorted afterwards, those with a face that is said to be made neutral by a partly filled plane, or with a warning of a field, did no better than predicting no change, and those with a gap of over 6 eV were about 1.2 eV off. The work and the dipole are unchecked. About a fifth of the library was added after this comparison: most of its magnets, ordered alloys and semimetals, every crystal of over 24 atoms, and those with Pr, Nd or a noble gas.", "properties": {"valence offset": {"bar": "missed, with a mean error in a change of 0.92 eV, against a bar of 0.35 and 1.76 for predicting no change", "least_change_taken_as_resolved": "0.95 eV"}, "conduction offset": {"bar": "missed, with a mean error in a change of 0.70 eV, against a bar of 0.35 and 1.42 for predicting no change", "least_change_taken_as_resolved": "0.95 eV"}}}, "warnings": ["Nothing tests how far the two crystals would react in time, or whether this interface could be grown. Other faces, endings or oxygen contents can give very different values."], "substrate": {"formula": "BaAgP", "space_group": "P6_3/mmc", "lattice_lengths_A": [4.484, 4.484, 8.865], "face": "(10-10)", "cells_in_the_ending": 1, "outer_planes_before_relaxing": "Ag, P at 1.3 Å, Ba₂ at 2.6 Å", "on_the_relaxed_bare_face": "each element's outermost atom lies at a depth of 0.0 Å for Ag, 0.9 Å for P and 2.2 Å for Ba", "hse06_gap_eV": 0.73, "r2scan_rvv10_gap_without_spin_orbit_coupling_eV": 0.39, "spin_orbit_coupling_included": true, "bare_ionisation_energy_eV": 3.65, "bare_electron_affinity_eV": 2.92}, "film": {"formula": "B2O3", "space_group": "P3_121", "lattice_lengths_A": [4.324, 4.324, 8.191], "face": "(01-11)", "cells_in_the_ending": 1, "outer_planes_before_relaxing": "BO₂, O at 0.6 Å, B₂O₂ at 1.1 Å, B₂O at 1.4 Å", "on_the_relaxed_bare_face": "each element's outermost atom lies at a depth of 0.0 Å for O and 0.5 Å for B", "note": "The lattice lengths are the unstrained crystal's, and the bare levels the strained film's.", "hse06_gap_eV": 8.51, "r2scan_rvv10_gap_without_spin_orbit_coupling_eV": 7.38, "spin_orbit_coupling_included": false, "bare_ionisation_energy_eV": 9.65, "bare_electron_affinity_eV": 1.13}, "fit": "2 cells of B₂O₃(01-11) on 2 of BaAgP(10-10), with [2-1-10] along [1-210], in 79.5 Å² and 222 atoms; the film is strained by +3.7% and −1.6% in the plane and −0.2% along its normal", "values": {"valence_offset_eV": -6.27, "conduction_offset_eV": 1.51, "work_of_separation_J_per_m2": 0.28, "shortest_distance_across_A": 2.8, "interface_dipole_eV": -0.28, "alignment": "straddling (type I), with the lower conduction edge in BaAgP and the higher valence edge in BaAgP"}, "standard_errors": {}, "definitions": {"valence_offset_eV": "The film's valence edge less the substrate's.", "conduction_offset_eV": "The film's conduction edge less the substrate's.", "work_of_separation_J_per_m2": "The energy to part the interface into two relaxed slabs, with the film still strained.", "shortest_distance_across_A": "The shortest distance between an atom of the substrate and one of the film.", "interface_dipole_eV": "How far joining raises the film's levels against the substrate's, from where a common vacuum level puts them."}, "search": ["the learned potential PET-MAD, with D3's dispersion, relaxed 32 placings, and has a work of separation of 0.42 J/m² for this one", "BaAgP ends, before relaxing and in one cell of its face, in Ag, P at 1.3 Å, Ba₂ at 2.6 Å", "B₂O₃ ends, before relaxing and in one cell of its face, in BO₂, O at 0.6 Å, B₂O₂ at 1.1 Å, B₂O at 1.4 Å", "B₂O₃ is chiral, and the search may have laid it in either hand"], "other_endings": [], "bonding": "shortest distance across 2.80 Å (O–Ag, the film's atom first); contacts within 1.17 times their covalent radii and 0.7 Å of both atoms' shortest: none", "structure": {"cell_A": [[4.484, 0.0, 0.0], [0.0, 17.729, 0.0], [0.0, 0.0, 56.0]], "symbols": "Ag P Ba Ba Ag P Ag P Ba Ba Ag P Ag P Ba Ba Ag P Ag P Ba Ba Ag P Ag P Ba Ba Ag P Ag P Ba Ba P Ag Ag P Ba Ba Ag P Ag P Ba Ba Ag P Ag P Ba Ba Ag P Ag P Ba Ba Ag P Ag P Ba Ba Ag P Ag P Ba Ba P Ag O B O O B O B O B O B O O B O O B O O B O B O B O B O O B O O B O O B O B O B O B O O B O O B O O B O B O B O B O O B O O B O O B O B O B O B O O B O O B O O B O B O B O B O O B O O B O O B O B O B O B O O B O O B O O B O B O B O B O O B O O B O O B O B O B O B O O B O O B O O B O B O B O B O O B O", "substrate_atoms": 72, "positions_from_the_learned_potential_A": [[2.24, 6.65, 7.43], [0.0, 6.65, 8.39], [2.25, 0.03, 9.71], [2.24, 4.4, 9.71], [4.48, 6.65, 10.96], [0.0, 2.22, 10.93], [2.25, 2.22, 12.28], [2.24, 6.65, 12.23], [0.0, 0.0, 13.56], [0.0, 4.43, 13.56], [2.24, 6.65, 14.85], [2.24, 2.22, 14.85], [0.0, 2.22, 16.15], [0.0, 6.65, 16.15], [2.24, 0.0, 17.44], [2.24, 4.43, 17.44], [4.48, 6.65, 18.74], [4.48, 2.22, 18.74], [2.24, 2.22, 20.03], [2.24, 6.65, 20.03], [0.0, 0.0, 21.33], [0.0, 4.43, 21.33], [2.24, 6.65, 22.62], [2.24, 2.22, 22.62], [0.0, 2.22, 23.91], [0.0, 6.65, 23.91], [2.24, 0.0, 25.21], [2.24, 4.43, 25.21], [0.01, 6.58, 26.5], [4.47, 2.23, 26.48], [2.23, 2.31, 27.75], [2.25, 6.64, 27.81], [4.46, 17.7, 28.98], [4.48, 4.61, 29.35], [2.18, 2.22, 30.24], [4.42, 2.09, 31.21], [2.24, 15.51, 7.43], [0.0, 15.51, 8.39], [2.25, 8.9, 9.71], [2.24, 13.27, 9.71], [4.48, 15.51, 10.96], [0.0, 11.08, 10.93], [2.25, 11.08, 12.28], [2.24, 15.52, 12.23], [0.0, 8.86, 13.56], [0.0, 13.3, 13.56], [2.24, 15.51, 14.85], [2.24, 11.08, 14.85], [0.0, 11.08, 16.15], [0.0, 15.51, 16.15], [2.24, 8.86, 17.44], [2.24, 13.3, 17.44], [4.48, 15.51, 18.74], [4.48, 11.08, 18.74], [2.24, 11.08, 20.03], [2.24, 15.51, 20.03], [0.0, 8.86, 21.33], [0.0, 13.3, 21.33], [2.24, 15.51, 22.62], [2.24, 11.08, 22.62], [0.0, 11.08, 23.91], [0.0, 15.51, 23.91], [2.24, 8.86, 25.21], [2.24, 13.3, 25.21], [4.48, 15.44, 26.52], [0.02, 11.08, 26.48], [2.26, 11.22, 27.77], [2.23, 15.5, 27.81], [0.04, 8.89, 28.91], [0.0, 13.51, 29.45], [2.27, 11.17, 30.26], [0.02, 10.88, 31.24], [3.38, 11.58, 48.57], [2.83, 10.44, 48.1], [1.28, 0.39, 48.22], [0.42, 13.26, 48.05], [3.98, 12.37, 47.62], [2.25, 14.64, 47.72], [0.88, 14.46, 47.65], [1.71, 10.49, 47.29], [3.11, 15.61, 47.29], [0.01, 15.48, 47.32], [1.52, 17.54, 47.0], [2.63, 16.78, 46.77], [3.68, 12.14, 46.29], [4.23, 1.1, 46.06], [0.8, 0.23, 45.9], [0.88, 13.3, 45.13], [4.28, 12.47, 45.11], [1.25, 10.37, 44.99], [2.62, 14.7, 44.55], [1.57, 13.94, 44.14], [4.46, 16.05, 44.1], [3.09, 15.89, 44.06], [3.69, 12.03, 43.94], [0.85, 17.06, 43.75], [2.22, 16.88, 43.69], [3.8, 1.29, 43.67], [0.38, 0.52, 43.27], [1.27, 13.72, 42.82], [4.2, 11.58, 42.74], [0.83, 10.78, 42.69], [3.07, 14.83, 41.72], [1.96, 14.03, 41.68], [3.52, 11.9, 41.6], [0.38, 16.23, 41.15], [3.8, 15.46, 40.75], [2.22, 17.6, 40.74], [0.85, 17.43, 40.67], [1.41, 13.57, 40.51], [3.09, 0.86, 40.35], [4.46, 0.69, 40.29], [3.8, 11.69, 40.28], [0.38, 10.92, 39.87], [3.51, 15.25, 39.43], [1.96, 13.11, 39.34], [3.07, 12.31, 39.29], [0.83, 16.36, 38.33], [4.2, 15.57, 38.28], [1.27, 13.44, 38.2], [2.62, 0.03, 37.75], [1.53, 17.03, 37.38], [2.22, 10.28, 37.4], [3.09, 1.25, 37.35], [3.69, 15.13, 37.06], [3.1, 11.28, 37.03], [4.46, 11.11, 36.97], [1.58, 13.21, 36.89], [2.62, 12.44, 36.47], [1.23, 16.84, 36.04], [4.3, 14.69, 35.91], [0.89, 13.85, 35.88], [3.09, 0.33, 35.2], [2.02, 17.22, 35.01], [3.74, 15.04, 34.69], [2.62, 10.35, 34.19], [3.86, 0.75, 34.16], [4.46, 11.73, 33.84], [3.07, 11.59, 33.85], [1.79, 16.7, 33.75], [0.86, 12.73, 33.48], [2.22, 12.61, 33.53], [4.01, 14.8, 33.37], [0.38, 13.87, 32.87], [3.67, 0.18, 32.91], [2.91, 16.75, 32.97], [3.42, 15.62, 32.4], [1.14, 2.72, 48.57], [0.59, 1.58, 48.1], [3.52, 9.25, 48.22], [2.67, 4.39, 48.05], [1.74, 3.51, 47.62], [0.01, 5.77, 47.72], [3.12, 5.59, 47.65], [3.95, 1.62, 47.29], [0.87, 6.74, 47.29], [2.25, 6.62, 47.32], [3.77, 8.68, 47.0], [0.39, 7.91, 46.77], [1.44, 3.27, 46.29], [1.99, 9.97, 46.06], [3.04, 9.09, 45.9], [3.12, 4.44, 45.13], [2.04, 3.61, 45.11], [3.49, 1.5, 44.99], [0.38, 5.84, 44.55], [3.81, 5.07, 44.14], [2.22, 7.19, 44.1], [0.85, 7.02, 44.06], [1.45, 3.17, 43.94], [3.09, 8.19, 43.75], [4.46, 8.02, 43.69], [1.56, 10.16, 43.67], [2.62, 9.39, 43.27], [3.51, 4.85, 42.82], [1.96, 2.72, 42.74], [3.07, 1.92, 42.69], [0.83, 5.97, 41.72], [4.2, 5.17, 41.68], [1.27, 3.04, 41.6], [2.62, 7.36, 41.15], [1.56, 6.6, 40.75], [4.46, 8.74, 40.74], [3.09, 8.56, 40.67], [3.66, 4.7, 40.51], [0.85, 9.72, 40.35], [2.22, 9.55, 40.29], [1.56, 2.83, 40.28], [2.62, 2.06, 39.87], [1.27, 6.38, 39.43], [4.2, 4.25, 39.34], [0.83, 3.45, 39.29], [3.07, 7.5, 38.33], [1.96, 6.7, 38.28], [3.52, 4.57, 38.2], [0.38, 8.89, 37.75], [3.76, 8.18, 37.38], [4.46, 1.42, 37.42], [0.85, 10.11, 37.34], [1.45, 6.25, 37.07], [0.86, 2.42, 37.05], [2.22, 2.25, 36.99], [3.83, 4.36, 36.89], [0.39, 3.58, 36.47], [3.44, 8.0, 36.05], [2.05, 5.81, 35.92], [3.15, 5.01, 35.88], [0.79, 9.2, 35.11], [4.2, 8.33, 35.0], [1.45, 6.12, 34.71], [0.46, 1.54, 34.38], [1.54, 9.55, 34.03], [2.3, 2.9, 33.97], [0.93, 2.75, 33.94], [3.94, 7.74, 33.77], [3.16, 3.87, 33.52], [0.05, 3.7, 33.47], [1.73, 5.86, 33.39], [2.69, 5.01, 32.94], [1.31, 8.9, 32.83], [0.56, 7.75, 32.97], [1.05, 6.59, 32.42]], "relaxed_positions_A": [[2.24, 6.65, 7.43], [0.0, 6.65, 8.39], [2.25, 0.03, 9.71], [2.24, 4.4, 9.71], [4.48, 6.65, 10.96], [0.0, 2.22, 10.93], [2.25, 2.22, 12.28], [2.24, 6.65, 12.23], [0.0, 0.0, 13.56], [0.0, 4.43, 13.56], [2.24, 6.65, 14.85], [2.24, 2.22, 14.85], [0.0, 2.22, 16.15], [0.0, 6.65, 16.15], [2.24, 0.0, 17.44], [2.24, 4.43, 17.44], [4.48, 6.65, 18.74], [4.48, 2.22, 18.74], [2.24, 2.22, 20.03], [2.24, 6.65, 20.03], [0.0, 0.0, 21.33], [0.0, 4.43, 21.33], [2.24, 6.65, 22.62], [2.24, 2.22, 22.62], [0.0, 2.22, 23.91], [0.0, 6.65, 23.91], [2.24, 0.0, 25.21], [2.24, 4.43, 25.21], [0.0, 6.63, 26.47], [4.48, 2.23, 26.53], [2.24, 2.24, 27.79], [2.25, 6.64, 27.8], [4.47, 17.66, 29.02], [4.49, 4.53, 29.12], [2.25, 2.17, 30.32], [4.5, 2.17, 31.23], [2.24, 15.51, 7.43], [0.0, 15.51, 8.39], [2.25, 8.9, 9.71], [2.24, 13.27, 9.71], [4.48, 15.51, 10.96], [0.0, 11.08, 10.93], [2.25, 11.08, 12.28], [2.24, 15.52, 12.23], [0.0, 8.86, 13.56], [0.0, 13.3, 13.56], [2.24, 15.51, 14.85], [2.24, 11.08, 14.85], [0.0, 11.08, 16.15], [0.0, 15.51, 16.15], [2.24, 8.86, 17.44], [2.24, 13.3, 17.44], [4.48, 15.51, 18.74], [4.48, 11.08, 18.74], [2.24, 11.08, 20.03], [2.24, 15.51, 20.03], [0.0, 8.86, 21.33], [0.0, 13.3, 21.33], [2.24, 15.51, 22.62], [2.24, 11.08, 22.62], [0.0, 11.08, 23.91], [0.0, 15.51, 23.91], [2.24, 8.86, 25.21], [2.24, 13.3, 25.21], [4.48, 15.49, 26.48], [0.0, 11.09, 26.53], [2.25, 11.13, 27.79], [2.24, 15.5, 27.81], [0.01, 8.81, 28.97], [-0.0, 13.41, 29.17], [2.23, 11.1, 30.32], [-0.03, 10.98, 31.24], [3.38, 11.57, 48.68], [2.83, 10.43, 48.2], [1.28, 0.38, 48.32], [0.42, 13.25, 48.15], [3.98, 12.36, 47.73], [2.25, 14.63, 47.82], [0.88, 14.45, 47.75], [1.71, 10.48, 47.39], [3.11, 15.6, 47.39], [0.01, 15.47, 47.42], [1.52, 17.53, 47.1], [2.63, 16.77, 46.88], [3.68, 12.13, 46.39], [4.23, 1.09, 46.16], [0.8, 0.22, 46.0], [0.88, 13.29, 45.23], [4.28, 12.46, 45.21], [1.25, 10.36, 45.09], [2.62, 14.69, 44.65], [1.57, 13.93, 44.24], [4.46, 16.04, 44.2], [3.09, 15.88, 44.16], [3.69, 12.02, 44.04], [0.85, 17.05, 43.85], [2.22, 16.88, 43.79], [3.8, 1.28, 43.77], [0.38, 0.52, 43.37], [1.27, 13.71, 42.92], [4.2, 11.57, 42.84], [0.83, 10.77, 42.79], [3.07, 14.82, 41.82], [1.96, 14.02, 41.78], [3.52, 11.9, 41.7], [0.38, 16.22, 41.25], [3.8, 15.45, 40.85], [2.21, 17.59, 40.84], [0.85, 17.42, 40.77], [1.41, 13.56, 40.61], [3.09, 0.85, 40.45], [4.46, 0.68, 40.39], [3.8, 11.68, 40.38], [0.38, 10.91, 39.97], [3.51, 15.24, 39.53], [1.96, 13.1, 39.44], [3.07, 12.3, 39.39], [0.83, 16.35, 38.43], [4.2, 15.56, 38.38], [1.27, 13.43, 38.3], [2.62, 0.02, 37.86], [1.53, 17.02, 37.47], [2.23, 10.25, 37.45], [3.1, 1.22, 37.37], [3.7, 15.1, 37.18], [3.1, 11.26, 37.09], [4.47, 11.1, 37.04], [1.59, 13.21, 36.99], [2.64, 12.44, 36.58], [1.22, 16.82, 36.14], [4.3, 14.68, 36.01], [0.91, 13.85, 35.99], [3.06, 0.34, 35.28], [2.0, 17.21, 35.09], [3.72, 15.02, 34.81], [2.65, 10.36, 34.35], [3.83, 0.73, 34.21], [4.51, 11.69, 33.95], [3.12, 11.56, 33.91], [1.75, 16.68, 33.85], [0.9, 12.7, 33.55], [2.27, 12.58, 33.6], [3.99, 14.76, 33.48], [0.42, 13.86, 33.03], [3.64, 0.11, 33.0], [2.87, 16.7, 33.05], [3.38, 15.54, 32.53], [1.14, 2.71, 48.68], [0.59, 1.57, 48.2], [3.52, 9.24, 48.32], [2.66, 4.38, 48.15], [1.74, 3.5, 47.73], [0.01, 5.76, 47.82], [3.12, 5.58, 47.75], [3.95, 1.62, 47.39], [0.87, 6.73, 47.39], [2.25, 6.61, 47.42], [3.77, 8.67, 47.1], [0.39, 7.9, 46.88], [1.44, 3.26, 46.39], [1.99, 9.96, 46.16], [3.04, 9.08, 46.0], [3.12, 4.43, 45.23], [2.04, 3.6, 45.21], [3.49, 1.49, 45.09], [0.38, 5.83, 44.65], [3.81, 5.06, 44.24], [2.22, 7.18, 44.2], [0.85, 7.02, 44.16], [1.45, 3.16, 44.04], [3.09, 8.18, 43.85], [4.46, 8.01, 43.79], [1.56, 10.15, 43.77], [2.62, 9.38, 43.37], [3.51, 4.84, 42.92], [1.96, 2.71, 42.84], [3.07, 1.91, 42.79], [0.83, 5.96, 41.82], [4.2, 5.16, 41.78], [1.27, 3.03, 41.7], [2.62, 7.35, 41.25], [1.56, 6.59, 40.85], [4.46, 8.73, 40.84], [3.09, 8.55, 40.77], [3.65, 4.69, 40.61], [0.85, 9.71, 40.45], [2.22, 9.54, 40.39], [1.56, 2.82, 40.38], [2.62, 2.05, 39.97], [1.27, 6.37, 39.53], [4.2, 4.24, 39.44], [0.83, 3.44, 39.39], [3.07, 7.49, 38.43], [1.96, 6.69, 38.38], [3.52, 4.56, 38.3], [0.38, 8.88, 37.86], [3.77, 8.16, 37.47], [4.47, 1.39, 37.45], [0.86, 10.08, 37.37], [1.45, 6.24, 37.18], [0.86, 2.39, 37.09], [2.23, 2.24, 37.05], [3.83, 4.35, 36.98], [0.4, 3.57, 36.58], [3.45, 7.98, 36.15], [2.05, 5.81, 36.02], [3.15, 5.0, 35.99], [0.79, 9.2, 35.24], [4.21, 8.34, 35.08], [1.46, 6.13, 34.82], [0.43, 1.52, 34.44], [1.56, 9.56, 34.15], [2.31, 2.84, 33.98], [0.93, 2.7, 33.95], [3.95, 7.77, 33.86], [3.17, 3.83, 33.57], [0.07, 3.7, 33.58], [1.74, 5.85, 33.49], [2.69, 5.0, 33.06], [1.35, 8.91, 32.96], [0.59, 7.77, 33.06], [1.07, 6.6, 32.54]], "largest_force_eV_per_A": 0.197}, "run_times": ["structure search with the learned potential PET-MAD and D3 (222 atoms): 935 s on 16 vCPUs (AMD EPYC).", "r²SCAN+rVV10 potentials and edges of a bulk crystal in our DFT code, 2 runs (6 to 15 atoms): 5 to 8 s each on 16 vCPUs (AMD EPYC).", "HSE06 band edges of a bulk crystal in our DFT code, 2 runs (6 to 15 atoms): 8 to 14 s each on 16 vCPUs (AMD EPYC).", "r²SCAN+rVV10 relaxation of a slab in our DFT code, 3 runs (72 to 222 atoms): 155 to 1,840 s each on 16 vCPUs (Intel Xeon).", "r²SCAN+rVV10 single point of a slab in our DFT code, 3 runs (72 to 222 atoms): 79 to 504 s each on 16 vCPUs (Intel Xeon)."]}